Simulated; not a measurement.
{"series": "Adsorption of the hydrides of Si, P, S and Cl on amorphous HfO₂ with 6.7 OH per nm²", "what_changes": "the element", "about": "These values are gathered from the members' own records, and the series may have further members that aren't given here. A pair of members is compared in the methods that have both. The methods disagree on it if two put it in opposite orders, each by more than any stated margin, and it's otherwise too close to tell if one is within that margin. Signs are counted likewise. A percentage is null where the mean size is within the margin. Agreement between methods doesn't show that they're right.", "quantities": [{"quantity": "adsorption energy, in eV", "methods_and_checks": ["Plane-wave PAW DFT, with one adsorbate in a periodic slab's cell. A learned potential proposed the poses, r²SCAN+rVV10 relaxed the best, and the other functionals took its lowest structure, which they relaxed again on metals and left as it was elsewhere, so another form may be lower in them. Each value is for the lowest structure found in which the adsorbate stays whole, counted from the clean slab and the free adsorbate, and is negative for binding. A member that reacted in every start, or in effect in its lowest structure, is missing. Reactions weren't searched for and no barrier was calculated, so a member with no remark on a lower product may be only metastable too. Members can also differ in their cell, as each one's coverage shows, and unlike surfaces in their slab's thickness and in how fully they're ended."], "members": [{"member": "SiH4", "note": "0.8 per nm²; H partly bonded to the surface's Hf at 2.63 Å, reaching below the outermost atoms; its class is unchecked against measurements", "r²SCAN+rVV10": -0.4, "rev-vdW-DF2": -0.33, "RPBE-D3": -0.39, "HSE06-D3": -0.51, "ωB97M-V": -0.45}, {"member": "PH3", "note": "0.8 per nm²; P bonded to the surface's Hf at 2.98 Å, reaching below the outermost atoms; its class is unchecked against measurements", "r²SCAN+rVV10": -0.59, "rev-vdW-DF2": -0.5, "RPBE-D3": -0.53, "HSE06-D3": -0.7, "ωB97M-V": -0.61}, {"member": "H2S", "note": "0.8 per nm²; S bonded to the surface's Hf at 3.04 Å, reaching below the outermost atoms; its class is unchecked against measurements", "r²SCAN+rVV10": -0.63, "rev-vdW-DF2": -0.55, "RPBE-D3": -0.56, "HSE06-D3": -0.7, "ωB97M-V": -0.65}, {"member": "HCl", "note": "0.8 per nm²; hydrogen-bonded; the search also met a lower product of a reaction, at -1.62 eV in r²SCAN+rVV10; its class is unchecked against measurements", "r²SCAN+rVV10": -0.58, "rev-vdW-DF2": -0.53, "RPBE-D3": -0.58, "HSE06-D3": -0.59, "ωB97M-V": -0.43}], "agreement": {"margin": 0.05, "all methods": {"on_each_member's_sign": {"agree": 4, "disagree": 0}, "on_each_pair's_order": {"agree": 2, "disagree": 0, "too_close_to_tell": 4}}, "rev-vdW-DF2 against r²SCAN+rVV10": {"on_each_member's_sign": {"agree": 4, "disagree": 0}, "on_each_pair's_order": {"agree": 3, "disagree": 0, "too_close_to_tell": 3}, "mean_difference": 0.0725, "mean_absolute_difference_as_percent_of_the_mean_size": 13.2, "mean_absolute_difference_in_changes_between_members_as_percent_of_their_mean_size": 18.6}, "RPBE-D3 against r²SCAN+rVV10": {"on_each_member's_sign": {"agree": 4, "disagree": 0}, "on_each_pair's_order": {"agree": 3, "disagree": 0, "too_close_to_tell": 3}, "mean_difference": 0.035, "mean_absolute_difference_as_percent_of_the_mean_size": 6.4, "mean_absolute_difference_in_changes_between_members_as_percent_of_their_mean_size": 37.1}, "HSE06-D3 against r²SCAN+rVV10": {"on_each_member's_sign": {"agree": 4, "disagree": 0}, "on_each_pair's_order": {"agree": 3, "disagree": 0, "too_close_to_tell": 3}, "mean_difference": -0.075, "mean_absolute_difference_as_percent_of_the_mean_size": 13.6, "mean_absolute_difference_in_changes_between_members_as_percent_of_their_mean_size": 48.6}, "ωB97M-V against r²SCAN+rVV10": {"on_each_member's_sign": {"agree": 4, "disagree": 0}, "on_each_pair's_order": {"agree": 2, "disagree": 0, "too_close_to_tell": 4}, "mean_difference": 0.015, "mean_absolute_difference_as_percent_of_the_mean_size": 10.9, "mean_absolute_difference_in_changes_between_members_as_percent_of_their_mean_size": 85.7}}}]}